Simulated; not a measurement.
{"series": "The dislocations of AlSb, each in its lowest form found", "what_changes": "the dislocation", "about": "These values are gathered from the members' own records, and the series may have further members that aren't given here. A pair of members is compared in the methods that have both. The methods disagree on it if two put it in opposite orders, each by more than any stated margin, and it's otherwise too close to tell if one is within that margin. Signs are counted likewise. A percentage is null where the mean size is within the margin. Agreement between methods doesn't show that they're right.", "quantities": [{"quantity": "the excess energy in that array, in eV for each Å of line", "methods_and_checks": ["Plane-wave PAW DFT, on periodic arrays of dislocations 1 to 4 nm apart. r²SCAN relaxed the structures, and the other methods are single points. This kind of calculation missed its check against measurements. Only 4 of 11 HSE06 level depths were within a factor of 1.5 (median error 61%), and those of partials in CdTe, ZnSe and GaN, which charge each other in these cells, were 680–850% too deep. r²SCAN matched 9 of 11 imaged forms, no better than guessing, missing AlN's edge and GaN's mixed core. Two spacings in CdTe were 1% and 11% too wide. Energies and bond lengths are unchecked."], "members": [{"member": "30° Shockley partial", "r²SCAN": 0.322, "HSE06": 0.319, "dielectric-dependent r²SCAN hybrid": 0.333}, {"member": "90° Shockley partial", "r²SCAN": 0.461, "HSE06": 0.458, "dielectric-dependent r²SCAN hybrid": 0.475}, {"member": "Frank partial of interstitial type", "note": "A core is split or spread over 8 Å, so its parts lie nearer to the other dislocation than its middle does, and its energy depends on this cell more than a compact one's.", "r²SCAN": 0.825, "HSE06": 0.823, "dielectric-dependent r²SCAN hybrid": 0.853}, {"member": "Frank partial of vacancy type", "note": "A core is split or spread over 11 Å, so its parts lie nearer to the other dislocation than its middle does, and its energy depends on this cell more than a compact one's.", "r²SCAN": 0.762, "HSE06": 0.752, "dielectric-dependent r²SCAN hybrid": 0.786}, {"member": "perfect screw dislocation", "note": "A core is split or spread over 9 Å, so its parts lie nearer to the other dislocation than its middle does, and its energy depends on this cell more than a compact one's. The lowest form here is split into two 30° partials, side by side. ", "r²SCAN": 0.623, "HSE06": 0.619, "dielectric-dependent r²SCAN hybrid": 0.645}, {"member": "perfect 60° dislocation", "r²SCAN": 0.821, "HSE06": 0.819, "dielectric-dependent r²SCAN hybrid": 0.844}, {"member": "Lomer edge dislocation", "note": "So whatever happens over about 5 Å from a core may owe more to the cell than to a lone dislocation.", "r²SCAN": 0.896, "HSE06": 0.891, "dielectric-dependent r²SCAN hybrid": 0.921}], "agreement": {"margin": 0.005, "all methods": {"on_each_member's_sign": {"agree": 7, "disagree": 0}, "on_each_pair's_order": {"agree": 20, "disagree": 0, "too_close_to_tell": 1}}, "HSE06 against r²SCAN": {"on_each_member's_sign": {"agree": 7, "disagree": 0}, "on_each_pair's_order": {"agree": 20, "disagree": 0, "too_close_to_tell": 1}, "mean_difference": -0.00414, "mean_absolute_difference_as_percent_of_the_mean_size": 0.6, "mean_absolute_difference_in_changes_between_members_as_percent_of_their_mean_size": 1.2}, "dielectric-dependent r²SCAN hybrid against r²SCAN": {"on_each_member's_sign": {"agree": 7, "disagree": 0}, "on_each_pair's_order": {"agree": 20, "disagree": 0, "too_close_to_tell": 1}, "mean_difference": 0.021, "mean_absolute_difference_as_percent_of_the_mean_size": 3.1, "mean_absolute_difference_in_changes_between_members_as_percent_of_their_mean_size": 2.8}}}, {"quantity": "how far the array's Kohn–Sham gap lies below the crystal's, in eV", "methods_and_checks": ["Plane-wave PAW DFT, on periodic arrays of dislocations 1 to 4 nm apart. r²SCAN relaxed the structures, and the other methods are single points. This kind of calculation missed its check against measurements. Only 4 of 11 HSE06 level depths were within a factor of 1.5 (median error 61%), and those of partials in CdTe, ZnSe and GaN, which charge each other in these cells, were 680–850% too deep. r²SCAN matched 9 of 11 imaged forms, no better than guessing, missing AlN's edge and GaN's mixed core. Two spacings in CdTe were 1% and 11% too wide. Energies and bond lengths are unchecked."], "members": [{"member": "30° Shockley partial", "r²SCAN": 0.65, "HSE06": 0.59, "dielectric-dependent r²SCAN hybrid": 0.67}, {"member": "90° Shockley partial", "r²SCAN": 0.98, "HSE06": 0.95, "dielectric-dependent r²SCAN hybrid": 1.02}, {"member": "Frank partial of interstitial type", "note": "A core is split or spread over 8 Å, so its parts lie nearer to the other dislocation than its middle does, and its energy depends on this cell more than a compact one's.", "r²SCAN": 1.34, "HSE06": 1.37, "dielectric-dependent r²SCAN hybrid": 1.33}, {"member": "Frank partial of vacancy type", "note": "A core is split or spread over 11 Å, so its parts lie nearer to the other dislocation than its middle does, and its energy depends on this cell more than a compact one's.", "r²SCAN": 0.68, "HSE06": 0.72, "dielectric-dependent r²SCAN hybrid": 0.72}, {"member": "perfect screw dislocation", "note": "A core is split or spread over 9 Å, so its parts lie nearer to the other dislocation than its middle does, and its energy depends on this cell more than a compact one's. The lowest form here is split into two 30° partials, side by side. ", "r²SCAN": 0.49, "HSE06": 0.46, "dielectric-dependent r²SCAN hybrid": 0.51}, {"member": "perfect 60° dislocation", "r²SCAN": 0.81, "HSE06": 0.81, "dielectric-dependent r²SCAN hybrid": 0.82}, {"member": "Lomer edge dislocation", "note": "So whatever happens over about 5 Å from a core may owe more to the cell than to a lone dislocation.", "r²SCAN": 0.9, "HSE06": 0.95, "dielectric-dependent r²SCAN hybrid": 0.94}], "agreement": {"margin": 0.03, "all methods": {"on_each_member's_sign": {"agree": 7, "disagree": 0}, "on_each_pair's_order": {"agree": 19, "disagree": 0, "too_close_to_tell": 2}}, "HSE06 against r²SCAN": {"on_each_member's_sign": {"agree": 7, "disagree": 0}, "on_each_pair's_order": {"agree": 19, "disagree": 0, "too_close_to_tell": 2}, "mean_difference": 0.0, "mean_absolute_difference_as_percent_of_the_mean_size": 4.1, "mean_absolute_difference_in_changes_between_members_as_percent_of_their_mean_size": 15.5}, "dielectric-dependent r²SCAN hybrid against r²SCAN": {"on_each_member's_sign": {"agree": 7, "disagree": 0}, "on_each_pair's_order": {"agree": 20, "disagree": 0, "too_close_to_tell": 1}, "mean_difference": 0.0229, "mean_absolute_difference_as_percent_of_the_mean_size": 3.1, "mean_absolute_difference_in_changes_between_members_as_percent_of_their_mean_size": 6.7}}}]}